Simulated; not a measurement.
{"material": "I4/mcm CoSn₂(110) on Fdd2 PtF₄(010)", "family": "metals on semiconductors and insulators", "design": {"substrate": "PtF4", "film": "CoSn2", "fit": 1}, "method": "One abrupt interface between two stoichiometric slabs in vacuum, at 0 K, with the film strained to the substrate. Each crystal was relaxed beforehand in r²SCAN+rVV10 in VASP. The learned potential PET-MAD ranked its faces and endings, and with D3 chose the arrangement, and but for a ferromagnet set the film's thinning and inner displacements and each slab's far face, which DFT holds as they are. r²SCAN+rVV10 in our DFT code (PAW, 480 eV, dipole correction) relaxed up to 6 Å on each side of the interface, and the same atoms of each slab alone, for up to three pairs of endings. The values are those of the pair with the highest work of separation less what its two cuts cost in the potential. Band edges are those of the unstrained bulk crystals in HSE06, plus any spin–orbit shift from r²SCAN in VASP, lined up by the atoms' potentials in each slab's middle, and followed to the interface along any field there.", "check_against_measurements": {"summary": "The barriers were compared with published measurements on 249 pairs, whatever face was measured and with a pair's two barriers related by its measured gap, and were 0.45 eV off for electrons and 0.53 for holes (root mean square), with the largest misses on wide gaps. Their differences between two substrates under one metal beat predicting none, though for electrons only narrowly without the gaps of over 5 eV, but those between two metals on one substrate didn't: they were 0.44 eV off against 0.38, though 70% of those measured at 0.2 eV or more had the right sign. The works were compared with those of 62 pairs, mostly from liquid drops on ceramics or glass and then raised by 28% (the median by which the solid metals' calculated surface energies exceed their liquids' measured surface tensions), and were 0.76 J/m² too high on average, most of all on nitrides, SiC and diamond, and their differences were worse than predicting none (1.04 against 0.54 J/m²). The dipole is unchecked. Where two metals' barriers were calculated to differ by 0.65 eV or more, the measured difference was typically a third of that, so a ranking of metals is the calculation's, and may not hold in real contacts. The 25 electron barriers that were calculated at 0.6 eV or less, with 1.5 eV or more for holes, were 0.5 eV too low on average. About a fifth of the library was added after this comparison: most of its magnets, ordered alloys and semimetals, every crystal of over 24 atoms, and those with Pr, Nd or a noble gas. Eleven electron barriers with those metals, seven of them Cr's, were then 0.77 eV off, or 0.43 without Cr on BN, which was 2.2 eV too low. Three more were stopped unfinished.", "properties": {"electron barrier": {"bar": "missed, with an error in a change of substrate of 0.63 eV, against a bar of 0.40 and 1.31 for predicting no change", "least_change_taken_as_resolved": "0.65 eV"}, "hole barrier": {"bar": "missed, with an error in a change of substrate of 0.80 eV, against a bar of 0.40 and 1.71 for predicting no change", "least_change_taken_as_resolved": "0.8 eV"}}, "failed": {"a barrier's change between two metals on one substrate": "an error of 0.44 eV, against a bar of 0.40 and 0.38 for predicting no change", "work of separation": "an error in a change of 1.04 J/m², against a bar of 0.45 and 0.54 for predicting no change"}}, "warnings": ["Nothing tests whether the two crystals would react, or whether this interface could be grown. Other faces, endings or oxygen contents can give very different values."], "caution": "Some of these results are doubtful; see the notes after them.", "substrate": {"formula": "PtF4", "space_group": "Fdd2", "lattice_lengths_A": [9.236, 9.595, 5.534], "face": "(010)", "cells_in_the_ending": 1, "outer_planes_before_relaxing": "F, F at 0.8 Å, Pt at 1.6 Å, F₂ at 2.4 Å", "hse06_gap_eV": 3.3, "spin_orbit_coupling_included": true, "bare_ionisation_energy_eV": 11.69, "bare_electron_affinity_eV": 8.38}, "film": {"formula": "CoSn2", "space_group": "I4/mcm", "lattice_lengths_A": [6.29, 6.29, 5.416], "face": "(110)", "cells_in_the_ending": 1, "outer_planes_before_relaxing": "Sn, Sn at 1.5 Å, Co₂ at 2.2 Å, Sn at 3.0 Å", "bare_work_function_eV": 4.63}, "fit": "1 cell of CoSn₂(110) on 1 of PtF₄(010), with [1-1-1] along [101], in 25.6 Å² and 58 atoms; the film is strained by +3.8% and +2.2% in the plane and −1.4% along its normal", "values": {"electron_barrier_eV": 1.76, "hole_barrier_eV": 1.54, "work_of_separation_J_per_m2": 3.06, "shortest_distance_across_A": 1.98, "interface_dipole_eV": -5.52}, "standard_errors": {}, "definitions": {"electron_barrier_eV": "The substrate's conduction edge less the Fermi level.", "hole_barrier_eV": "The Fermi level less the substrate's valence edge.", "work_of_separation_J_per_m2": "The energy to part the interface into two relaxed slabs, with the film still strained.", "shortest_distance_across_A": "The shortest distance between an atom of the substrate and one of the film.", "interface_dipole_eV": "How far joining raises the film's levels against the substrate's, from where a common vacuum level puts them."}, "search": ["the learned potential PET-MAD, with D3's dispersion, relaxed 32 placings of 3 pairs of endings, and has a work of separation of 3.00 J/m² for this one", "PtF₄ ends, before relaxing and in one cell of its face, in F, F at 0.8 Å, Pt at 1.6 Å, F₂ at 2.4 Å", "CoSn₂ ends, before relaxing and in one cell of its face, in Sn, Sn at 1.5 Å, Co₂ at 2.2 Å, Sn at 3.0 Å"], "other_endings": ["in the same DFT with CoSn₂ ending in Sn, Co₂ at 0.7 Å, Sn at 1.5 Å, Sn₂ at 3.0 Å, which ranks 0.60 J/m² behind: electron barrier 0.48 eV, hole barrier 2.82 eV, dipole −4.43 eV and work of separation 2.52 J/m²", "in the same DFT with CoSn₂ ending in Sn₂, Sn at 1.5 Å, Co₂ at 2.2 Å, Sn at 3.0 Å, which ranks 0.73 J/m² behind: electron barrier 0.59 eV, hole barrier 2.71 eV, dipole −4.43 eV and work of separation 2.37 J/m²"], "bonding": "shortest distance across 1.98 Å (Sn–F, the film's atom first); contacts within 1.17 times their covalent radii and 0.7 Å of both atoms' shortest: Sn–F 19.6 per nm² at 1.98–2.27 Å", "structure": {"cell_A": [[5.383, 0.0, 0.0], [2.539, 4.747, 0.0], [0.0, 0.0, 46.08]], "symbols": "F F Pt F F F F Pt F F F F Pt F F F F Pt F F F F Pt F F F F Pt F F F F Pt F F F F Pt F F Sn Sn Co Co Sn Sn Sn Sn Co Co Sn Sn Sn Sn Co Co Sn Sn", "substrate_atoms": 40, "positions_from_the_learned_potential_A": [[4.39, 0.1, 6.57], [1.58, 0.1, 7.26], [5.35, 0.37, 8.16], [2.27, 3.35, 8.71], [3.58, 0.85, 9.05], [0.95, 0.81, 9.85], [4.91, 3.16, 9.7], [2.67, 0.05, 10.59], [6.84, 4.2, 11.32], [2.9, 1.87, 11.45], [4.18, 4.22, 12.17], [5.55, 1.86, 12.22], [3.95, 2.4, 13.03], [3.62, 0.72, 13.83], [2.21, 3.08, 13.84], [4.9, 3.08, 14.62], [0.93, 0.72, 14.63], [6.64, 2.4, 15.43], [2.89, 1.89, 16.23], [6.86, 4.25, 16.24], [5.59, 1.87, 17.01], [4.16, 4.26, 17.02], [5.37, 0.03, 17.83], [2.2, 3.09, 18.63], [3.63, 0.7, 18.64], [0.94, 0.7, 19.41], [4.89, 3.09, 19.42], [2.68, 0.03, 20.23], [6.78, 4.22, 21.12], [2.93, 1.79, 21.16], [4.18, 4.23, 21.76], [5.65, 1.7, 22.04], [4.01, 2.32, 22.74], [4.11, 0.75, 24.46], [2.34, 3.09, 23.61], [5.07, 3.26, 24.15], [3.5, 4.46, 26.18], [6.6, 2.5, 25.11], [2.63, 1.84, 26.37], [5.31, 2.05, 26.56], [1.74, 3.08, 39.51], [4.7, 1.63, 38.74], [2.66, 2.03, 37.31], [6.63, 4.39, 37.31], [3.96, 4.41, 37.05], [4.07, 1.25, 35.29], [6.63, 2.79, 35.33], [3.93, 4.4, 33.89], [6.62, 4.4, 33.18], [2.66, 2.02, 33.17], [5.35, 2.02, 32.46], [2.58, 3.61, 31.05], [2.73, 0.44, 31.06], [5.41, 1.98, 29.42], [2.67, 2.02, 29.04], [6.59, 4.44, 28.85], [3.93, 4.28, 28.25], [4.18, 0.2, 26.37]], "relaxed_positions_A": [[4.39, 0.1, 6.57], [1.58, 0.1, 7.26], [5.35, 0.37, 8.16], [2.27, 3.35, 8.71], [3.58, 0.85, 9.05], [0.95, 0.81, 9.85], [4.91, 3.16, 9.7], [2.67, 0.05, 10.59], [6.84, 4.2, 11.32], [2.9, 1.87, 11.45], [4.18, 4.22, 12.17], [5.55, 1.86, 12.22], [3.95, 2.4, 13.03], [3.62, 0.72, 13.83], [2.21, 3.08, 13.84], [4.9, 3.08, 14.62], [0.93, 0.72, 14.63], [6.64, 2.4, 15.43], [2.89, 1.89, 16.23], [6.86, 4.25, 16.24], [5.59, 1.87, 17.01], [4.16, 4.26, 17.02], [5.37, 0.03, 17.83], [2.2, 3.09, 18.63], [3.63, 0.7, 18.64], [0.94, 0.7, 19.41], [4.89, 3.09, 19.42], [2.68, 0.03, 20.23], [6.78, 4.24, 21.12], [2.92, 1.8, 21.13], [4.19, 4.27, 21.77], [5.67, 1.7, 22.0], [4.02, 2.3, 22.7], [4.11, 0.73, 24.47], [2.36, 3.07, 23.61], [5.09, 3.23, 24.12], [3.52, 4.43, 26.17], [6.62, 2.48, 25.11], [2.64, 1.81, 26.4], [5.3, 2.01, 26.53], [1.72, 3.06, 39.5], [4.68, 1.61, 38.73], [2.65, 2.01, 37.3], [6.62, 4.37, 37.3], [3.95, 4.4, 37.04], [4.05, 1.23, 35.28], [6.62, 2.77, 35.32], [3.92, 4.38, 33.88], [6.61, 4.38, 33.17], [2.65, 2.0, 33.16], [5.34, 2.0, 32.45], [2.56, 3.58, 31.02], [2.73, 0.43, 31.03], [5.38, 1.98, 29.36], [2.65, 2.0, 28.96], [6.59, 4.43, 28.84], [3.92, 4.3, 28.25], [4.18, 0.14, 26.35]], "largest_force_eV_per_A": 0.014}, "notes_on_the_results": {"known_limit": "An outer plane is only partly filled on PtF₄(010) (which keeps F of a plane of F₂). Such a face's bare levels may be far from a real surface's, and so may the line-up where the crystals hardly bond. The crystals have begun to react or mix, which the values include, where atoms have lost at least half of their shortest bonds to their own crystal and are bonded to the other: 1 F of PtF₄ (from Pt to Sn) and 1 Sn of CoSn₂ (from Co to F). Against measurements of liquid metals on crystals with a gap, this method's works of separation did worse than predicting no change. They are those of ideal, clean faces, and can be many times the measured ones, above all on diamond, SiC and nitrides. Where a line on other endings gives only their values, their warnings weren't printed. Such an ending may have a field, charge in its bands, next to no gap or rearranged atoms, as about half of those in a test of junctions did.", "warnings": ["Alone, the slab of PtF₄ has states deep in its gap, as a face that isn't fully reconstructed does. Its bare levels, the dipole and the work may therefore be far from a real surface's.", "The interface has rearranged, moving an atom of F in PtF₄ by 2.2 Å and an atom of Sn in CoSn₂ by 2.1 Å. The work includes that, and another search could end elsewhere."]}, "run_times": ["structure search with the learned potential PET-MAD and D3 (58 atoms): 229 s on 16 vCPUs (Intel Xeon).", "r²SCAN+rVV10 potentials and edges of a bulk crystal in our DFT code (10 atoms): 12 s on 16 vCPUs (AMD EPYC).", "HSE06 band edges of a bulk crystal in our DFT code (10 atoms): 19 s on 16 vCPUs (AMD EPYC).", "r²SCAN+rVV10 relaxation of a slab in our DFT code, 7 runs (18 to 58 atoms): 30 to 232 s each on 16 vCPUs (AMD EPYC, Intel Xeon).", "r²SCAN+rVV10 single point of a slab in our DFT code, 7 runs (18 to 58 atoms): 20 to 179 s each on 16 vCPUs (AMD EPYC)."]}